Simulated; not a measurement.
{"series": "Adsorption of OHx on fluorinated rutile TiO₂(110), with 5.2 terminal F and 5.2 bridging F per nm²", "what_changes": "the number of H", "about": "These values are gathered from the members' own records, and the series may have further members that aren't given here. A pair of members is compared in the methods that have both. The methods disagree on it if two put it in opposite orders, each by more than any stated margin, and it's otherwise too close to tell if one is within that margin. Signs are counted likewise. A percentage is null where the mean size is within the margin. Agreement between methods doesn't show that they're right.", "quantities": [{"quantity": "adsorption energy, in eV", "methods_and_checks": ["Plane-wave PAW DFT, with one adsorbate in a periodic slab's cell. A learned potential proposed the poses, r²SCAN+rVV10 relaxed the best, and the other functionals took its lowest structure, which they relaxed again on metals and left as it was elsewhere, so another form may be lower in them. Each value is for the lowest structure found in which the adsorbate stays whole, counted from the clean slab and the free adsorbate, and is negative for binding. A member that reacted in every start, or in effect in its lowest structure, is missing. Reactions weren't searched for and no barrier was calculated, so a member with no remark on a lower product may be only metastable too. Members can also differ in their cell, as each one's coverage shows, and unlike surfaces in their slab's thickness and in how fully they're ended."], "members": [{"member": "O", "note": "0.9 per nm²; O bonded to the surface's Ti at 1.96 Å, reaching below the outermost atoms; counted from a metastable form of the clean slab; its class is unchecked against measurements", "r²SCAN+rVV10": -1.35, "rev-vdW-DF2": -1.62, "RPBE-D3": -1.02, "HSE06-D3": -1.03, "ωB97M-V": -1.06}, {"member": "OH", "note": "0.9 per nm²; O bonded to the surface's Ti at 2.00 Å, with 3 Ti–O and 1 Ti–F bonds of the slab opened; counted from a metastable form of the clean slab; this state may have a partly filled band, so its energy may depend more than usual on the coverage; its class is unchecked against measurements; its own record has a doubt", "r²SCAN+rVV10": -1.22, "rev-vdW-DF2": -1.74, "RPBE-D3": -1.66, "HSE06-D3": -0.33}, {"member": "H2O", "note": "0.9 per nm²; O bonded to the surface's Ti at 2.19 Å, hydrogen-bonded; counted from a metastable form of the clean slab; its class is unchecked against measurements", "r²SCAN+rVV10": -0.57, "rev-vdW-DF2": -0.4, "RPBE-D3": -0.23, "HSE06-D3": -0.43, "ωB97M-V": -0.48}], "agreement": {"margin": 0.05, "all methods": {"on_each_member's_sign": {"agree": 3, "disagree": 0}, "on_each_pair's_order": {"agree": 1, "disagree": 2}}, "rev-vdW-DF2 against r²SCAN+rVV10": {"on_each_member's_sign": {"agree": 3, "disagree": 0}, "on_each_pair's_order": {"agree": 2, "disagree": 1}, "mean_difference": -0.207, "mean_absolute_difference_as_percent_of_the_mean_size": 30.6, "mean_absolute_difference_in_changes_between_members_as_percent_of_their_mean_size": 88.5}, "RPBE-D3 against r²SCAN+rVV10": {"on_each_member's_sign": {"agree": 3, "disagree": 0}, "on_each_pair's_order": {"agree": 2, "disagree": 1}, "mean_difference": 0.0767, "mean_absolute_difference_as_percent_of_the_mean_size": 35.4, "mean_absolute_difference_in_changes_between_members_as_percent_of_their_mean_size": 100.0}, "HSE06-D3 against r²SCAN+rVV10": {"on_each_member's_sign": {"agree": 3, "disagree": 0}, "on_each_pair's_order": {"agree": 2, "disagree": 1}, "mean_difference": 0.45, "mean_absolute_difference_as_percent_of_the_mean_size": 43.0, "mean_absolute_difference_in_changes_between_members_as_percent_of_their_mean_size": 96.2}, "ωB97M-V against r²SCAN+rVV10": {"on_each_member's_sign": {"agree": 2, "disagree": 0}, "on_each_pair's_order": {"agree": 1, "disagree": 0}, "mean_difference": 0.19, "mean_absolute_difference_as_percent_of_the_mean_size": 19.8, "mean_absolute_difference_in_changes_between_members_as_percent_of_their_mean_size": 25.6}}}]}